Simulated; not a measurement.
{"material": "Pm-3m TiIr₃(100) on Pm-3m SrZrO₃(100)", "family": "metals on semiconductors and insulators", "design": {"substrate": "SrZrO3 Pm-3m", "film": "TiIr3", "fit": 1}, "method": "One abrupt interface between two stoichiometric slabs in vacuum, at 0 K, with the film strained to the substrate. Indices are on the axes of each space group's standard setting. Each crystal was relaxed beforehand in r²SCAN+rVV10 in VASP. The learned potential PET-MAD ranked its faces and endings, and with D3 chose the arrangement, and but for magnetic metals and some other magnets set the film's thinning and inner displacements and each slab's far face, which DFT holds as they are. r²SCAN+rVV10 in our DFT code (PAW, 480 eV, dipole correction) relaxed up to 6 Å on each side of the interface, and the same atoms of each slab alone, for up to three pairs of endings. The values are those of the pair with the highest work of separation less the cost of its two cuts, which is the potential's less what the bare slabs gain in DFT. Band edges are those of the unstrained bulk crystals in HSE06, plus any spin–orbit shift from r²SCAN in VASP, lined up by the atoms' potentials in each slab's middle, and followed to the interface along any field there.", "check_against_measurements": {"summary": "The barriers were compared with published measurements on 249 pairs, whatever face was measured and with a pair's two barriers related by its measured gap, and were 0.45 eV off for electrons and 0.53 for holes (root mean square), with the largest misses on wide gaps. Their differences between two substrates under one metal beat predicting none, though for electrons only narrowly without the gaps of over 5 eV, but those between two metals on one substrate didn't: they were 0.44 eV off against 0.38, though 70% of those measured at 0.2 eV or more had the right sign. The works were compared with those of 62 pairs, mostly from liquid drops on ceramics or glass and then raised by 28% (the median by which the solid metals' calculated surface energies exceed their liquids' measured surface tensions), and were 0.76 J/m² too high on average, most of all on nitrides, SiC and diamond, and their differences were worse than predicting none (1.04 against 0.54 J/m²). The dipole is unchecked. Where two metals' barriers were calculated to differ by 0.65 eV or more, the measured difference was typically a third of that, so a ranking of metals is the calculation's, and may not hold in real contacts. The 25 electron barriers that were calculated at 0.6 eV or less, with 1.5 eV or more for holes, were 0.5 eV too low on average. About a fifth of the library was added after this comparison: most of its magnets, ordered alloys and semimetals, every crystal of over 24 atoms, and those with Pr, Nd or a noble gas. Eleven electron barriers with those metals, seven of them Cr's, were then 0.77 eV off, or 0.43 without Cr on BN, which was 2.2 eV too low. Three more were stopped unfinished.", "properties": {"electron barrier": {"bar": "missed, with an error in a change of substrate of 0.63 eV, against a bar of 0.40 and 1.31 for predicting no change", "least_change_taken_as_resolved": "0.65 eV"}, "hole barrier": {"bar": "missed, with an error in a change of substrate of 0.80 eV, against a bar of 0.40 and 1.71 for predicting no change", "least_change_taken_as_resolved": "0.8 eV"}}, "failed": {"a barrier's change between two metals on one substrate": "an error of 0.44 eV, against a bar of 0.40 and 0.38 for predicting no change", "work of separation": "an error in a change of 1.04 J/m², against a bar of 0.45 and 0.54 for predicting no change"}}, "known_limit": "Against measurements of liquid metals on crystals with a gap, this method's works of separation did worse than predicting no change. They are those of ideal, clean faces, and can be many times the measured ones, above all on diamond, SiC and nitrides.", "warnings": ["Nothing tests how far the two crystals would react in time, or whether this interface could be grown. Other faces, endings or oxygen contents can give very different values."], "substrate": {"formula": "SrZrO3", "space_group": "Pm-3m", "lattice_lengths_A": [4.14, 4.14, 4.14], "face": "(100)", "cells_in_the_ending": 1, "outer_planes_before_relaxing": "ZrO₂, SrO at 2.1 Å", "on_the_relaxed_bare_face": "each element's outermost atom lies at a depth of 0.0 Å for O, 0.3 Å for Zr and 2.1 Å for Sr", "hse06_gap_eV": 4.85, "r2scan_rvv10_gap_without_spin_orbit_coupling_eV": 3.9, "spin_orbit_coupling_included": true, "bare_ionisation_energy_eV": 5.9, "bare_electron_affinity_eV": 1.05}, "film": {"formula": "TiIr3", "space_group": "Pm-3m", "lattice_lengths_A": [3.841, 3.841, 3.841], "face": "(100)", "cells_in_the_ending": 1, "outer_planes_before_relaxing": "TiIr, Ir₂ at 1.9 Å", "on_the_relaxed_bare_face": "each element's outermost atom lies at a depth of 0.0 Å for Ir and 0.1 Å for Ti", "note": "The lattice lengths are the unstrained crystal's, and the bare levels the strained film's.", "bare_work_function_eV": 5.24}, "fit": "5 cells of TiIr₃(100) on 4 of SrZrO₃(100), with [02-1] along [010], in 68.6 Å² and 160 atoms; the film is strained by −3.6% and −3.6% in the plane and +2.9% along its normal", "values": {"electron_barrier_eV": 1.24, "hole_barrier_eV": 3.61, "work_of_separation_J_per_m2": 2.01, "shortest_distance_across_A": 2.06, "interface_dipole_eV": 2.95}, "standard_errors": {}, "definitions": {"electron_barrier_eV": "The substrate's conduction edge less the Fermi level.", "hole_barrier_eV": "The Fermi level less the substrate's valence edge.", "work_of_separation_J_per_m2": "The energy to part the interface into two relaxed slabs, with the film still strained.", "shortest_distance_across_A": "The shortest distance between an atom of the substrate and one of the film.", "interface_dipole_eV": "How far joining raises the film's levels against the substrate's, from where a common vacuum level puts them."}, "search": ["the learned potential PET-MAD, with D3's dispersion, relaxed 32 placings of 4 pairs of endings, and has a work of separation of 2.17 J/m² for this one", "SrZrO₃ ends, before relaxing and in one cell of its face, in ZrO₂, SrO at 2.1 Å", "TiIr₃ ends, before relaxing and in one cell of its face, in TiIr, Ir₂ at 1.9 Å"], "other_endings": ["in the same DFT with SrZrO₃ ending in SrO, ZrO₂ at 2.1 Å, which ranks 0.19 J/m² behind: electron barrier 0.63 eV, hole barrier 4.22 eV, dipole +4.37 eV and work of separation 1.78 J/m², with a bare ionisation energy of 5.09 eV for SrZrO₃ and Ti–O nearest across (its joined cell's furthest atom, of Ti, moved 1.17 Å)", "in the same DFT with TiIr₃ ending in Ir₂, TiIr at 1.9 Å, which ranks 0.27 J/m² behind: electron barrier 2.28 eV, hole barrier 2.57 eV, dipole +1.78 eV and work of separation 1.75 J/m², with a bare work function of 5.11 eV for TiIr₃ and Ir–O nearest across (its joined cell's furthest atom, of O, moved 0.61 Å)"], "bonding": "shortest distance across 2.06 Å (Ti–O, the film's atom first); contacts within 1.17 times their covalent radii and 0.7 Å of both atoms' shortest: Ti–O 5.8 per nm² at 2.06–2.12 Å, Ir–O 5.8 per nm² at 2.17–2.19 Å, Ir–Zr 4.4 per nm² at 2.48–2.88 Å, Ti–Zr 1.5 per nm² at 2.74 Å", "structure": {"cell_A": [[8.28, 0.0, 0.0], [0.0, 8.28, 0.0], [0.0, 0.0, 44.8]], "symbols": "Sr O Zr O O Sr O Zr O O Sr O Zr O O Sr O Zr O O Sr O Zr O O Sr O Zr O O Sr O Zr O O Sr O Zr O O Sr O Zr O O Sr O Zr O O Sr O Zr O O Sr O Zr O O Sr O Zr O O Sr O Zr O O Sr O Zr O O Sr O Zr O O Sr O Zr O O Sr O Zr O O Sr O Zr O O Sr O Zr O O Ir Ir Ti Ir Ir Ir Ti Ir Ir Ir Ti Ir Ir Ir Ti Ir Ir Ir Ti Ir Ir Ir Ti Ir Ir Ir Ti Ir Ir Ir Ti Ir Ir Ir Ti Ir Ir Ir Ti Ir Ir Ir Ti Ir Ir Ir Ti Ir Ir Ir Ti Ir Ir Ir Ti Ir Ir Ir Ti Ir", "substrate_atoms": 100, "positions_from_the_learned_potential_A": [[0.01, 0.01, 7.38], [2.05, 2.05, 7.07], [2.07, 2.07, 9.1], [8.28, 2.06, 9.15], [2.07, 8.28, 9.15], [8.28, 8.28, 11.29], [2.07, 2.07, 11.23], [2.07, 2.07, 13.28], [0.0, 2.07, 13.28], [2.07, 0.0, 13.28], [0.0, 0.0, 15.35], [2.07, 2.07, 15.35], [2.07, 2.07, 17.42], [0.0, 2.07, 17.42], [2.07, 0.0, 17.42], [0.0, 0.0, 19.49], [2.07, 2.07, 19.49], [2.07, 2.08, 21.54], [0.0, 1.62, 21.58], [2.52, 0.0, 21.57], [8.26, 8.26, 23.6], [2.12, 2.08, 23.66], [2.07, 2.08, 25.7], [8.28, 2.63, 25.62], [1.53, 0.01, 25.64], [0.01, 4.15, 7.38], [2.05, 6.19, 7.07], [2.07, 6.21, 9.1], [8.28, 6.2, 9.15], [2.07, 4.14, 9.15], [8.28, 4.14, 11.29], [2.07, 6.21, 11.23], [2.07, 6.21, 13.28], [0.0, 6.21, 13.28], [2.07, 4.14, 13.28], [0.0, 4.14, 15.35], [2.07, 6.21, 15.35], [2.07, 6.21, 17.42], [0.0, 6.21, 17.42], [2.07, 4.14, 17.42], [0.0, 4.14, 19.49], [2.07, 6.21, 19.49], [2.07, 6.21, 21.53], [0.0, 6.67, 21.53], [1.62, 4.14, 21.56], [0.01, 4.22, 23.61], [1.99, 6.21, 23.61], [2.08, 6.23, 25.65], [0.04, 5.65, 25.78], [2.62, 4.16, 25.64], [4.15, 0.01, 7.38], [6.19, 2.05, 7.07], [6.21, 2.07, 9.1], [4.14, 2.06, 9.15], [6.21, 8.28, 9.15], [4.14, 8.28, 11.29], [6.21, 2.07, 11.23], [6.21, 2.07, 13.28], [4.14, 2.07, 13.28], [6.21, 0.0, 13.28], [4.14, 0.0, 15.35], [6.21, 2.07, 15.35], [6.21, 2.07, 17.42], [4.14, 2.07, 17.42], [6.21, 0.0, 17.42], [4.14, 0.0, 19.49], [6.21, 2.07, 19.49], [6.21, 2.08, 21.53], [4.14, 2.52, 21.55], [5.76, 0.0, 21.58], [4.13, 0.03, 23.6], [6.15, 2.1, 23.61], [6.22, 2.08, 25.65], [4.14, 1.54, 25.65], [6.78, 0.05, 25.74], [4.15, 4.15, 7.38], [6.19, 6.19, 7.07], [6.21, 6.21, 9.1], [4.14, 6.2, 9.15], [6.21, 4.14, 9.15], [4.14, 4.14, 11.29], [6.21, 6.21, 11.23], [6.21, 6.21, 13.28], [4.14, 6.21, 13.28], [6.21, 4.14, 13.28], [4.14, 4.14, 15.35], [6.21, 6.21, 15.35], [6.21, 6.21, 17.42], [4.14, 6.21, 17.42], [6.21, 4.14, 17.42], [4.14, 4.14, 19.49], [6.21, 6.21, 19.49], [6.21, 6.21, 21.55], [4.14, 5.77, 21.59], [6.66, 4.14, 21.55], [4.18, 4.11, 23.61], [6.3, 6.18, 23.62], [6.2, 6.23, 25.74], [4.11, 6.79, 25.72], [5.64, 4.11, 25.76], [7.87, 7.05, 37.73], [5.39, 7.88, 37.73], [7.04, 0.43, 35.79], [6.21, 6.23, 35.84], [7.87, 7.05, 33.85], [5.39, 7.88, 33.85], [7.03, 0.42, 31.92], [6.21, 6.23, 31.82], [7.93, 7.07, 29.9], [5.36, 7.94, 29.9], [7.03, 0.27, 27.87], [6.21, 6.22, 28.22], [1.25, 3.74, 37.73], [7.04, 4.57, 37.73], [0.42, 5.4, 35.79], [7.87, 2.91, 35.84], [1.25, 3.74, 33.85], [7.04, 4.57, 33.85], [0.41, 5.41, 31.92], [7.86, 2.9, 31.88], [1.23, 3.79, 29.96], [7.06, 4.5, 29.91], [0.26, 5.4, 27.85], [7.98, 2.79, 27.79], [4.56, 5.4, 37.73], [2.07, 6.22, 37.73], [3.73, 7.05, 35.79], [2.9, 4.57, 35.84], [4.56, 5.4, 33.85], [2.07, 6.23, 33.85], [3.73, 7.04, 31.92], [2.89, 4.58, 31.88], [4.49, 5.37, 29.9], [2.07, 6.23, 29.74], [3.88, 7.04, 27.87], [2.77, 4.47, 27.79], [6.22, 2.08, 37.73], [3.73, 2.91, 37.73], [5.39, 3.74, 35.79], [4.56, 1.26, 35.84], [6.21, 2.09, 33.85], [3.73, 2.91, 33.85], [5.4, 3.75, 31.92], [4.57, 1.27, 31.88], [6.22, 2.08, 29.73], [3.78, 2.93, 29.96], [5.39, 3.9, 27.85], [4.45, 1.37, 27.79], [2.9, 0.43, 37.73], [0.42, 1.26, 37.73], [2.07, 2.09, 35.79], [1.25, 7.88, 35.84], [2.9, 0.43, 33.85], [0.42, 1.26, 33.85], [2.08, 2.09, 31.88], [1.26, 7.87, 31.88], [2.92, 0.38, 29.96], [0.37, 1.24, 29.95], [2.08, 2.08, 28.44], [1.37, 7.99, 27.79]], "relaxed_positions_A": [[0.01, 0.01, 7.38], [2.05, 2.05, 7.07], [2.07, 2.07, 9.1], [8.28, 2.06, 9.15], [2.07, 8.28, 9.15], [8.28, 8.28, 11.29], [2.07, 2.07, 11.23], [2.07, 2.07, 13.28], [0.0, 2.07, 13.28], [2.07, 0.0, 13.28], [0.0, 0.0, 15.35], [2.07, 2.07, 15.35], [2.07, 2.07, 17.42], [0.0, 2.07, 17.42], [2.07, 0.0, 17.42], [0.0, 0.0, 19.49], [2.07, 2.07, 19.49], [2.07, 2.07, 21.56], [0.0, 1.62, 21.56], [2.52, 0.0, 21.54], [8.26, 8.27, 23.61], [2.12, 2.06, 23.65], [2.07, 2.08, 25.74], [8.28, 2.62, 25.6], [1.52, 0.0, 25.62], [0.01, 4.15, 7.38], [2.05, 6.19, 7.07], [2.07, 6.21, 9.1], [8.28, 6.2, 9.15], [2.07, 4.14, 9.15], [8.28, 4.14, 11.29], [2.07, 6.21, 11.23], [2.07, 6.21, 13.28], [0.0, 6.21, 13.28], [2.07, 4.14, 13.28], [0.0, 4.14, 15.35], [2.07, 6.21, 15.35], [2.07, 6.21, 17.42], [0.0, 6.21, 17.42], [2.07, 4.14, 17.42], [0.0, 4.14, 19.49], [2.07, 6.21, 19.49], [2.07, 6.21, 21.54], [0.0, 6.66, 21.52], [1.62, 4.14, 21.55], [0.02, 4.2, 23.62], [1.99, 6.23, 23.61], [2.08, 6.22, 25.65], [0.05, 5.64, 25.8], [2.62, 4.15, 25.61], [4.15, 0.01, 7.38], [6.19, 2.05, 7.07], [6.21, 2.07, 9.1], [4.14, 2.06, 9.15], [6.21, 8.28, 9.15], [4.14, 8.28, 11.29], [6.21, 2.07, 11.23], [6.21, 2.07, 13.28], [4.14, 2.07, 13.28], [6.21, 0.0, 13.28], [4.14, 0.0, 15.35], [6.21, 2.07, 15.35], [6.21, 2.07, 17.42], [4.14, 2.07, 17.42], [6.21, 0.0, 17.42], [4.14, 0.0, 19.49], [6.21, 2.07, 19.49], [6.21, 2.07, 21.54], [4.14, 2.51, 21.53], [5.76, 0.0, 21.56], [4.11, 0.02, 23.61], [6.16, 2.09, 23.61], [6.21, 2.07, 25.65], [4.15, 1.53, 25.63], [6.78, 0.05, 25.78], [4.15, 4.15, 7.38], [6.19, 6.19, 7.07], [6.21, 6.21, 9.1], [4.14, 6.2, 9.15], [6.21, 4.14, 9.15], [4.14, 4.14, 11.29], [6.21, 6.21, 11.23], [6.21, 6.21, 13.28], [4.14, 6.21, 13.28], [6.21, 4.14, 13.28], [4.14, 4.14, 15.35], [6.21, 6.21, 15.35], [6.21, 6.21, 17.42], [4.14, 6.21, 17.42], [6.21, 4.14, 17.42], [4.14, 4.14, 19.49], [6.21, 6.21, 19.49], [6.21, 6.21, 21.56], [4.14, 5.77, 21.59], [6.65, 4.14, 21.54], [4.17, 4.09, 23.61], [6.29, 6.2, 23.64], [6.2, 6.22, 25.78], [4.1, 6.79, 25.76], [5.64, 4.1, 25.78], [7.87, 7.04, 37.81], [5.38, 7.87, 37.81], [7.04, 0.42, 35.87], [6.21, 6.22, 35.92], [7.87, 7.05, 33.93], [5.38, 7.88, 33.93], [7.03, 0.42, 31.97], [6.21, 6.22, 31.91], [7.94, 7.05, 29.95], [5.38, 7.95, 29.94], [7.04, 0.27, 27.85], [6.21, 6.22, 28.26], [1.25, 3.73, 37.81], [7.04, 4.56, 37.81], [0.42, 5.39, 35.87], [7.87, 2.91, 35.92], [1.24, 3.74, 33.93], [7.04, 4.56, 33.93], [0.41, 5.4, 31.97], [7.86, 2.9, 31.96], [1.22, 3.79, 30.01], [7.04, 4.49, 29.95], [0.26, 5.39, 27.84], [8.02, 2.8, 27.77], [4.56, 5.39, 37.81], [2.07, 6.22, 37.81], [3.73, 7.05, 35.87], [2.9, 4.56, 35.92], [4.56, 5.39, 33.93], [2.07, 6.22, 33.93], [3.73, 7.03, 31.97], [2.89, 4.57, 31.96], [4.48, 5.39, 29.95], [2.07, 6.22, 29.77], [3.88, 7.05, 27.85], [2.79, 4.42, 27.78], [6.21, 2.08, 37.81], [3.73, 2.91, 37.81], [5.38, 3.74, 35.87], [4.56, 1.25, 35.92], [6.21, 2.08, 33.93], [3.73, 2.91, 33.93], [5.4, 3.74, 31.97], [4.56, 1.26, 31.96], [6.21, 2.08, 29.77], [3.78, 2.93, 30.01], [5.38, 3.89, 27.84], [4.41, 1.36, 27.78], [2.9, 0.42, 37.81], [0.42, 1.25, 37.81], [2.07, 2.08, 35.87], [1.24, 7.88, 35.92], [2.9, 0.42, 33.93], [0.42, 1.25, 33.93], [2.07, 2.08, 31.94], [1.25, 7.87, 31.96], [2.92, 0.37, 30.01], [0.36, 1.23, 30.01], [2.07, 2.08, 28.48], [1.35, 8.02, 27.78]], "largest_force_eV_per_A": 0.075}, "run_times": ["structure search with the learned potential PET-MAD and D3 (160 atoms): 497 s on 16 vCPUs (AMD EPYC).", "r²SCAN+rVV10 potentials and edges of a bulk crystal in our DFT code (5 atoms): 4 s on 16 vCPUs (AMD EPYC).", "HSE06 band edges of a bulk crystal in our DFT code (5 atoms): 7 s on 16 vCPUs (AMD EPYC).", "r²SCAN+rVV10 relaxation of a slab in our DFT code, 7 runs (60 to 160 atoms): 41 to 556 s each on 16 vCPUs (AMD EPYC).", "r²SCAN+rVV10 single point of a slab in our DFT code, 7 runs (60 to 160 atoms): 29 to 517 s each on 16 vCPUs (AMD EPYC, Intel Xeon)."]}